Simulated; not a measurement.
{"series": "Grain boundaries in NiSi2 (fluorite): twist on (111)", "what_changes": "the twist angle", "about": "These values are gathered from the members' own records, and the series may have further members that aren't given here. A pair of members is compared in the methods that have both. The methods disagree on it if two put it in opposite orders, each by more than any stated margin, and it's otherwise too close to tell if one is within that margin. Signs are counted likewise. A percentage is null where the mean size is within the margin. Agreement between methods doesn't show that they're right.", "quantities": [{"quantity": "the boundary's energy, in J/m²", "methods_and_checks": ["DFT at 0 K in the DFT code, on the lowest form that a search with potentials found, but for any that was set aside. r²SCAN relaxed it, and PBEsol and RPBE are single points, scaled to their own bulk volumes. The boundary has the crystal's own composition. The parted faces keep the boundary's repeat, with no larger reconstruction, and may keep part of the boundary. A larger repeat or a further search may find a weaker cut. Our energies of conducting compounds' boundaries have no lab check, as we found no usable measurement."], "members": [{"member": "21.8°, Σ21 (111) twist boundary", "r²SCAN": 0.736, "PBEsol": 0.778, "RPBE": 0.658}, {"member": "38.2°, Σ7 (111) twist boundary", "r²SCAN": 0.797, "PBEsol": 0.806, "RPBE": 0.689}, {"member": "60.0°, Σ3 (111)[1-10] symmetric tilt boundary", "r²SCAN": 0.639, "PBEsol": 0.862, "RPBE": 0.629}], "agreement": {"margin": 0.02, "all methods": {"on_each_member's_sign": {"agree": 3, "disagree": 0}, "on_each_pair's_order": {"agree": 1, "disagree": 2}}, "PBEsol against r²SCAN": {"on_each_member's_sign": {"agree": 3, "disagree": 0}, "on_each_pair's_order": {"agree": 1, "disagree": 2}, "mean_difference": 0.0913, "mean_absolute_difference_as_percent_of_the_mean_size": 12.6, "mean_absolute_difference_in_changes_between_members_as_percent_of_their_mean_size": 135.4}, "RPBE against r²SCAN": {"on_each_member's_sign": {"agree": 3, "disagree": 0}, "on_each_pair's_order": {"agree": 3, "disagree": 0}, "mean_difference": -0.0653, "mean_absolute_difference_as_percent_of_the_mean_size": 9.0, "mean_absolute_difference_in_changes_between_members_as_percent_of_their_mean_size": 62.0}}}, {"quantity": "the work of separation, in J/m²", "methods_and_checks": ["DFT at 0 K in the DFT code, on the lowest form that a search with potentials found, but for any that was set aside. r²SCAN relaxed it, and PBEsol and RPBE are single points, scaled to their own bulk volumes. The boundary has the crystal's own composition. The parted faces keep the boundary's repeat, with no larger reconstruction, and may keep part of the boundary. A larger repeat or a further search may find a weaker cut. Our energies of conducting compounds' boundaries have no lab check, as we found no usable measurement."], "members": [{"member": "21.8°, Σ21 (111) twist boundary", "r²SCAN": 1.54, "PBEsol": 1.68, "RPBE": 1.11}, {"member": "38.2°, Σ7 (111) twist boundary", "r²SCAN": 1.47, "PBEsol": 1.64, "RPBE": 1.07}, {"member": "60.0°, Σ3 (111)[1-10] symmetric tilt boundary", "r²SCAN": 1.59, "PBEsol": 1.54, "RPBE": 1.1}], "agreement": {"margin": 0.04, "all methods": {"on_each_member's_sign": {"agree": 3, "disagree": 0}, "on_each_pair's_order": {"agree": 0, "disagree": 2, "too_close_to_tell": 1}}, "PBEsol against r²SCAN": {"on_each_member's_sign": {"agree": 3, "disagree": 0}, "on_each_pair's_order": {"agree": 0, "disagree": 2, "too_close_to_tell": 1}, "mean_difference": 0.0867, "mean_absolute_difference_as_percent_of_the_mean_size": 7.8, "mean_absolute_difference_in_changes_between_members_as_percent_of_their_mean_size": 183.3}, "RPBE against r²SCAN": {"on_each_member's_sign": {"agree": 3, "disagree": 0}, "on_each_pair's_order": {"agree": 0, "disagree": 0, "too_close_to_tell": 3}, "mean_difference": -0.44, "mean_absolute_difference_as_percent_of_the_mean_size": 28.7, "mean_absolute_difference_in_changes_between_members_as_percent_of_their_mean_size": 75.0}}}, {"quantity": "the excess volume, in Å³/Å²", "methods_and_checks": ["DFT at 0 K in the DFT code, on the lowest form that a search with potentials found, but for any that was set aside. r²SCAN relaxed it, and PBEsol and RPBE are single points, scaled to their own bulk volumes. The boundary has the crystal's own composition. The parted faces keep the boundary's repeat, with no larger reconstruction, and may keep part of the boundary. A larger repeat or a further search may find a weaker cut. Our energies of conducting compounds' boundaries have no lab check, as we found no usable measurement."], "members": [{"member": "21.8°, Σ21 (111) twist boundary", "r²SCAN": 0.35}, {"member": "38.2°, Σ7 (111) twist boundary", "r²SCAN": 0.33}, {"member": "60.0°, Σ3 (111)[1-10] symmetric tilt boundary", "r²SCAN": 0.82}]}]}